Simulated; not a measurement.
{"formula": "Ba3Sr2Ti5O15", "space_group": "C2/m", "property": "relaxed structure and ground state", "method": {"name": "PBEsol", "program": "dft", "in_general": "The crystal is relaxed with density functional theory in a plane-wave PAW code, using PBEsol, a GGA functional, with spin. DFT starts from a learned potential's guess (PET-MAD or PET-OMat) where that lies near the starting structure, and from the starting structure too where the guess goes far. A few collinear magnetic orders are tried wherever a moment survives, and the relaxation keeps the starting symmetry unless such an order lowers it. All this is at 0 K, for perfectly ordered crystals, without zero-point energy, spin–orbit coupling, a Hubbard U or long-range dispersion forces.", "caveats": ["The real crystal has Ba and Sr at random. This is an ordered model of it, in a supercell of five formula units, which isn't cubic."]}, "values": {"volume_Å3_per_atom": 12.22, "density_g_per_cm3": 5.8, "formation_energy_eV_per_atom": -3.229, "band_gap_eV": 1.82, "least_direct_gap_eV": 1.94, "magnetic_order": "none"}, "structure": {"cell": {"a": 16.702, "b": 5.572, "c": 6.824, "beta": 105.8}, "sites": [["Ba", "2a", 0, 0, 0], ["Ba", "4i", 0.4001, 0, 0.6012], ["Sr", "4i", 0.1998, 0, 0.8009], ["Ti", "2c", 0, 0, 0.5], ["Ti", "4i", 0.201, 0, 0.2999], ["Ti", "4i", 0.3981, 0, 0.0996], ["O", "2b", 0, 0.5, 0], ["O", "4f", 0.25, 0.25, 0.5], ["O", "4i", 0.1005, 0, 0.3995], ["O", "4i", 0.2994, 0, 0.1989], ["O", "8j", 0.0522, 0.2477, 0.7002], ["O", "8j", 0.1531, 0.2503, 0.0973]], "relaxed_in": "PBEsol", "starting_structure": "a guess, made by putting Sr on some of the Ba sites of a supercell of BaTiO3", "before_relaxation": {"space_group": "C2/m", "cell": {"a": 16.793, "b": 5.598, "c": 6.856, "beta": 105.79}, "sites": [["Ba", "2a", 0, 0, 0], ["Ba", "4i", 0.4, 0, 0.6], ["Sr", "4i", 0.2, 0, 0.8], ["Ti", "2c", 0, 0, 0.5], ["Ti", "4i", 0.2, 0, 0.3], ["Ti", "4i", 0.4, 0, 0.1], ["O", "2b", 0, 0.5, 0], ["O", "4f", 0.25, 0.25, 0.5], ["O", "4i", 0.1, 0, 0.4], ["O", "4i", 0.3, 0, 0.2], ["O", "8j", 0.05, 0.25, 0.7], ["O", "8j", 0.15, 0.25, 0.1]]}}, "notes_on_the_results": {"notes": ["Relaxed Ba₃Sr₂Ti₅O₁₅: space group C2/m, 25 atoms in the primitive cell, 12.22 Å³ per atom, 5.80 g/cm³", "Neighbours: Ba1 and Ba2 have 12 O at 2.78 to 2.83 Å [BaO₁₂ cuboctahedron]. Sr has 12 O (6 at 2.74, 1 at 2.77 and 5 at 2.79 Å) [SrO₁₂ cuboctahedron]. Ti1, Ti2 and Ti3 have 6 O at 1.95 to 2.00 Å [TiO₆ octahedron]. O1 has 2 Ti at 2.00 Å (180° apart) and 4 Ba (2 at 2.78 and 2 at 2.79 Å). O2 and O6 have 2 Ti at 1.96 to 1.97 Å (178 to 180° apart), 2 Ba at 2.79 to 2.83 Å and 2 Sr at 2.74 to 2.79 Å. O3 and O5 have 2 Ti at 1.97 to 1.98 Å (179 to 180° apart), 3 Ba at 2.78 to 2.82 Å and 1 Sr at 2.74 to 2.79 Å. O4 has 2 Ti at 1.95 Å (180° apart), 3 Sr (1 at 2.77 and 2 at 2.79 Å) and 1 Ba at 2.80 Å. The shortest Sr–Ti distance is 3.38 Å, Ba–Ti 3.40 Å, Ti–Ti 3.89 Å, Ba–Sr 3.93 Å, Sr–Sr 3.93 Å and Ba–Ba 3.93 Å.", "Formation energy: −3.229 eV per atom, from bcc Ba (space group Im-3m), fcc Sr (space group Fm-3m), ω-Ti (space group P6/mmm; PBEsol puts this form 14 meV per atom lower than hcp Ti) and O₂ molecules.", "Magnetism: no moments survive from a start with parallel spins.", "Band gap (PBEsol): 1.82 eV, indirect, from the zone-boundary point k = (1, 0, −0.5) to Γ. The least direct gap is 1.94 eV, at a point near k = (0.1, 0.06, 0.11). Here k is in the reciprocal axes of the conventional cell."]}, "run_times": {"this_calculation": ["The learned potential PET-MAD, first guess at the structure, which DFT may not use (25 atoms): 16 s on 4 vCPUs (AMD EPYC).", "PBEsol single point (25 atoms, 36 k-points, spin-polarised): 20 s on 4 vCPUs (Intel Xeon).", "PBEsol single point (25 atoms, 147 k-points): 11 s on 16 vCPUs (AMD EPYC).", "PBEsol relaxation (25 atoms, 36 k-points, 6 steps): 7 s on 16 vCPUs (AMD EPYC).", "PBEsol single point with band energies, 2 runs (25 atoms, 36 k-points): 8 s (bands at 86 k-points) and 13 s (bands at 72 k-points) on 16 vCPUs (AMD EPYC).", "PBEsol single point with band energies, 2 runs (25 atoms, 36 k-points): 17 s (bands at 10 k-points) and 20 s (bands at 35 k-points) on 4 vCPUs (Intel Xeon).", "Together these used 15 vCPU-minutes."]}}